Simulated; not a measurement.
{"formula": "CsAcMnSe3", "space_group": "Cmcm", "property": "orbital make-up of the electronic states", "method": {"name": "r²SCAN+rVV10, with Löwdin's projections of the states", "program": "our DFT code", "known_error": "In our tests on 61 crystals, our DFT code and VASP agreed within 0.05 eV on a centre and 1 point on a share nine times in ten, but another choice of orbitals often changes a share by 10 to 60% of itself, and typically moves a centre by 0.1 eV, or by 0.3 for an early metal's d and 0.7 for a metal's p."}, "notes": ["Our DFT code projects the states on free atoms' orbitals, made orthogonal by Löwdin's method, and our own script averages over energy, so counts and shares are approximate.", "A shell's centre is the mean energy of the middle 80% of its filled states, over all its element's atoms, and its marks are the means around their 10% and 90% points. Its count includes its share of the bonds, so a formally empty shell has one too.", "Energies are from the valence-band top, and states are counted down to −12 eV, or −17 for Cs 5p, Ac 6d and Se 4p. A shell may have gaps between its marks, so its centre is a mean and needn't be a level. Weight in a distant band can pull a mark far out, and the centre too.", "The shares of the highest filled and the lowest empty state are means over any states that are degenerate with them. Those within 0.3 eV can differ, since a flatter band nearby can outweigh that state.", "The rest of the states lies in shells that aren't named, such as most elements' outer s, or in no orbital, as between the atoms. Most metals' empty p shells aren't projected on, so their neighbours' counts and shares take in part of that weight.", "The empty d shell of Cs isn't projected on, so the other atoms' shares take in part of that weight.", "The d shell of Ac is wide enough to take in part of the neighbours' states, so its weight in the filled states can be too high.", "The f shell of Ac is empty in the free atom, so its count is mixed in from other states, and its weight in the filled states depends much on the projection.", "r²SCAN puts the empty f levels of Ac too low, so their share of the lowest empty states can be too high.", "These states are calculated without spin–orbit coupling, which would split Cs 5p and Se 4p.", "The remaining notes are on the crystal's structure and ground state.", "Without a U, the gap in r²SCAN+rVV10 of a compound with moments on an open d shell can be several times too narrow.", "r²SCAN+rVV10 can choose the wrong magnetic order, or give one to a crystal that really has none."], "values": {"filled_shells": {"Cs 5p": {"electrons_per_atom": 6.0, "centre_eV": -7.9, "lower_mark_eV": -8.1, "upper_mark_eV": -7.8}, "Mn 3d": {"electrons_per_atom": 5.4, "centre_eV": -2.53, "lower_mark_eV": -3.3, "upper_mark_eV": -0.6}, "Ac 6d": {"electrons_per_atom": 1.9, "centre_eV": null, "lower_mark_eV": null, "upper_mark_eV": -0.9}, "Ac 5f": {"electrons_per_atom": 0.5, "centre_eV": -2.27, "lower_mark_eV": -10.3, "upper_mark_eV": -0.4}, "Se 4p": {"electrons_per_atom": 4.8, "centre_eV": -1.66, "lower_mark_eV": -3.3, "upper_mark_eV": -0.5}}, "shares_within_0.3_eV_of_the_valence_band_top_percent": {"Se 4p": 70, "Mn 3d": 22, "Ac 5f": 3, "Ac 6d": 1, "the rest": 4}, "shares_within_0.3_eV_of_the_conduction_band_bottom_percent": {"Mn 3d": 48, "Ac 6d": 33, "Se 4p": 6, "Ac 5f": 4, "the rest": 9}, "shares_of_the_highest_filled_state_percent": {"Se 4p": 73, "Mn 3d": 20, "Ac 5f": 3, "Ac 6d": 1, "the rest": 3}, "shares_of_the_lowest_empty_state_percent": {"Mn 3d": 48, "Ac 6d": 39, "Ac 5f": 5, "Se 4p": 3, "the rest": 5}}, "structure": {"cell": {"a": 4.476, "b": 15.474, "c": 11.976}, "sites": [["Cs", "4c", 0, 0.2606, 0.25], ["Mn", "4c", 0, 0.5409, 0.25], ["Ac", "4a", 0, 0, 0], ["Se", "4c", 0, 0.9491, 0.25], ["Se", "8f", 0, 0.3738, 0.573]], "relaxed_in": "r²SCAN+rVV10", "starting_structure": "a guess, made by putting other elements into another crystal's structure, and relaxing or resizing it with learned potentials"}, "ground_state": {"method": "r²SCAN+rVV10", "program": "our DFT code", "energy_above_hull_meV_per_atom": 44, "magnetic_order": "antiferromagnetic"}, "notes_on_the_results": {"notes": ["Part of Ac 6d lies far down, among the s bands, which pull its lower mark down to −11.8 eV, and can pull its centre too, which comes out at −3.31 eV, so neither is given as a value.", "The highest energy at which Cs 5p holds most of the states is −7.69 eV, and the next band begins 3.70 eV above that."]}, "run_times": {"this_property": ["Our DFT code, r²SCAN+rVV10 single point with density of states (24 atoms, 36 k-points, 245-point k-mesh for the density of states, spin-polarised): 12 min on 16 vCPUs (Intel Xeon)."]}}